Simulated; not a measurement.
{"material": "R-3m As(0001) on P2₁/c HfO₂(10-1)", "family": "metals on semiconductors and insulators", "design": {"substrate": "HfO2", "film": "As", "fit": 1}, "method": "One abrupt interface between two stoichiometric slabs in vacuum, at 0 K, with the film strained to the substrate. Indices are on the axes of each space group's standard setting. Each crystal was relaxed beforehand in r²SCAN+rVV10 in VASP. The learned potential PET-MAD ranked its faces and endings, and with D3 chose the arrangement, and but for magnetic metals and some other magnets set the film's thinning and inner displacements and each slab's far face, which DFT holds as they are. r²SCAN+rVV10 in our DFT code (PAW, 480 eV, dipole correction) relaxed up to 6 Å on each side of the interface, and the same atoms of each slab alone, for up to three pairs of endings. The values are those of the pair with the highest work of separation less the cost of its two cuts, which is the potential's less what the bare slabs gain in DFT. Band edges are those of the unstrained bulk crystals in HSE06, plus any spin–orbit shift from r²SCAN in VASP, lined up by the atoms' potentials in each slab's middle, and followed to the interface along any field there.", "check_against_measurements": {"summary": "The barriers were compared with published measurements on 249 pairs, whatever face was measured and with a pair's two barriers related by its measured gap, and were 0.45 eV off for electrons and 0.53 for holes (root mean square), with the largest misses on wide gaps. Their differences between two substrates under one metal beat predicting none, though for electrons only narrowly without the gaps of over 5 eV, but those between two metals on one substrate didn't: they were 0.44 eV off against 0.38, though 70% of those measured at 0.2 eV or more had the right sign. The works were compared with those of 62 pairs, mostly from liquid drops on ceramics or glass and then raised by 28% (the median by which the solid metals' calculated surface energies exceed their liquids' measured surface tensions), and were 0.76 J/m² too high on average, most of all on nitrides, SiC and diamond, and their differences were worse than predicting none (1.04 against 0.54 J/m²). The dipole is unchecked. Where two metals' barriers were calculated to differ by 0.65 eV or more, the measured difference was typically a third of that, so a ranking of metals is the calculation's, and may not hold in real contacts. The 25 electron barriers that were calculated at 0.6 eV or less, with 1.5 eV or more for holes, were 0.5 eV too low on average. About a fifth of the library was added after this comparison: most of its magnets, ordered alloys and semimetals, every crystal of over 24 atoms, and those with Pr, Nd or a noble gas. Eleven electron barriers with those metals, seven of them Cr's, were then 0.77 eV off, or 0.43 without Cr on BN, which was 2.2 eV too low. Three more were stopped unfinished.", "properties": {"electron barrier": {"bar": "missed, with an error in a change of substrate of 0.63 eV, against a bar of 0.40 and 1.31 for predicting no change", "least_change_taken_as_resolved": "0.65 eV"}, "hole barrier": {"bar": "missed, with an error in a change of substrate of 0.80 eV, against a bar of 0.40 and 1.71 for predicting no change", "least_change_taken_as_resolved": "0.8 eV"}}, "failed": {"a barrier's change between two metals on one substrate": "an error of 0.44 eV, against a bar of 0.40 and 0.38 for predicting no change", "work of separation": "an error in a change of 1.04 J/m², against a bar of 0.45 and 0.54 for predicting no change"}}, "known_limit": "Against measurements of liquid metals on crystals with a gap, this method's works of separation did worse than predicting no change. They are those of ideal, clean faces, and can be many times the measured ones, above all on diamond, SiC and nitrides.", "warnings": ["Nothing tests how far the two crystals would react in time, or whether this interface could be grown. Other faces, endings or oxygen contents can give very different values."], "caution": "Some of these results are doubtful; see the notes after them.", "substrate": {"formula": "HfO2", "space_group": "P2_1/c", "lattice_lengths_A": [5.093, 5.17, 5.267], "face": "(10-1)", "cells_in_the_ending": 1, "outer_planes_before_relaxing": "O, HfO at 0.7 Å, HfO at 1.1 Å, O₂ at 1.9 Å (the cut goes through a plane of O₂, and leaves it partly filled, with O)", "on_the_relaxed_bare_face": "each element's outermost atom lies at a depth of 0.0 Å for O and 1.0 Å for Hf", "hse06_gap_eV": 5.67, "r2scan_rvv10_gap_without_spin_orbit_coupling_eV": 4.57, "spin_orbit_coupling_included": true, "bare_ionisation_energy_eV": 7.58, "bare_electron_affinity_eV": 1.91}, "film": {"formula": "As", "space_group": "R-3m", "lattice_lengths_A": [3.765, 3.765, 10.711], "face": "(0001)", "cells_in_the_ending": 1, "outer_planes_before_relaxing": "As, As at 1.3 Å", "note": "The lattice lengths are the unstrained crystal's, and the bare levels the strained film's.", "bare_work_function_eV": 4.72}, "fit": "8 cells of As(0001) on 3 of HfO₂(10-1), with [10-10] along [101], in 103.9 Å² and 244 atoms; the film is strained by +3.0% and +2.8% in the plane and −5.8% along its normal", "values": {"electron_barrier_eV": 2.6, "hole_barrier_eV": 3.06, "work_of_separation_J_per_m2": 0.55, "shortest_distance_across_A": 1.88, "interface_dipole_eV": 0.2}, "standard_errors": {}, "definitions": {"electron_barrier_eV": "The substrate's conduction edge less the Fermi level.", "hole_barrier_eV": "The Fermi level less the substrate's valence edge.", "work_of_separation_J_per_m2": "The energy to part the interface into two relaxed slabs, with the film still strained.", "shortest_distance_across_A": "The shortest distance between an atom of the substrate and one of the film.", "interface_dipole_eV": "How far joining raises the film's levels against the substrate's, from where a common vacuum level puts them."}, "search": ["the learned potential PET-MAD, with D3's dispersion, relaxed 32 placings, and has a work of separation of 0.59 J/m² for this one", "HfO₂ ends, before relaxing and in one cell of its face, in O, HfO at 0.7 Å, HfO at 1.1 Å, O₂ at 1.9 Å (the cut goes through a plane of O₂, and leaves it partly filled, with O)", "As ends, before relaxing and in one cell of its face, in As, As at 1.3 Å"], "other_endings": [], "bonding": "shortest distance across 1.88 Å (As–O, the film's atom first); contacts within 1.17 times their covalent radii and 0.7 Å of both atoms' shortest: As–O 1.0 per nm² at 1.88 Å, As–Hf 4.8 per nm² at 2.79–3.21 Å", "structure": {"cell_A": [[0.0, 6.701, 0.0], [-15.511, 0.0, 0.0], [0.0, 0.0, 46.08]], "symbols": "O Hf O O Hf O O Hf O O Hf O O Hf O O Hf O O Hf O O Hf O O Hf O O Hf O O Hf O O Hf O O Hf O O Hf O O Hf O O Hf O O Hf O O Hf O O Hf O O Hf O O Hf O O Hf O O Hf O O Hf O O Hf O O Hf O O Hf O O Hf O O Hf O O Hf O O Hf O O Hf O O Hf O O Hf O O Hf O O Hf O O Hf O O Hf O O Hf O O Hf O O Hf O O Hf O O Hf O O Hf O O Hf O O Hf O O Hf O O Hf O O Hf O O Hf O O Hf O O Hf O O Hf O O Hf O O Hf O O Hf O O Hf O O Hf O O Hf O O Hf O As As As As As As As As As As As As As As As As As As As As As As As As As As As As As As As As As As As As As As As As As As As As As As As As As As As As As As As As As As As As As As As As", "substrate_atoms": 180, "positions_from_the_learned_potential_A": [[-5.58, 5.87, 6.52], [-5.34, 0.94, 7.46], [-6.39, 2.89, 7.43], [-9.11, 2.55, 7.64], [-10.25, 4.4, 7.84], [-9.37, 6.37, 8.48], [-6.84, 0.72, 8.69], [-7.6, 2.69, 9.13], [-6.49, 4.68, 9.33], [-9.01, 4.21, 9.67], [-7.96, 6.15, 9.88], [-8.63, 1.39, 10.41], [-6.05, 2.51, 10.6], [-5.39, 4.4, 11.25], [-6.41, 6.39, 11.4], [-9.09, 5.92, 11.67], [-10.13, 1.22, 11.78], [-9.49, 3.14, 12.44], [-6.91, 4.24, 12.6], [-7.54, 6.17, 13.24], [-6.5, 1.45, 13.38], [-9.01, 0.97, 13.64], [-7.97, 2.94, 13.78], [-8.6, 4.88, 14.41], [-6.02, 5.98, 14.58], [-5.38, 1.21, 15.21], [-6.42, 3.19, 15.35], [-9.09, 2.71, 15.61], [-10.13, 4.68, 15.75], [-9.49, 6.62, 16.39], [-6.91, 1.02, 16.55], [-7.54, 2.96, 17.19], [-6.5, 4.93, 17.33], [-9.01, 4.45, 17.59], [-7.97, 6.43, 17.73], [-8.6, 1.66, 18.36], [-6.02, 2.76, 18.53], [-5.38, 4.7, 19.16], [-6.42, 6.67, 19.3], [-9.09, 6.19, 19.56], [-10.13, 1.47, 19.7], [-9.49, 3.4, 20.34], [-6.91, 4.5, 20.5], [-7.54, 6.43, 21.14], [-6.5, 1.71, 21.28], [-9.01, 1.24, 21.54], [-7.96, 3.22, 21.67], [-8.64, 5.12, 22.28], [-6.1, 6.27, 22.57], [-5.37, 1.48, 23.09], [-6.42, 3.42, 23.25], [-9.03, 2.95, 23.57], [-10.09, 4.95, 23.72], [-9.36, 0.21, 24.18], [-6.64, 1.33, 24.66], [-7.6, 3.27, 25.09], [-6.52, 5.14, 25.23], [-8.98, 4.75, 25.45], [-7.92, 6.69, 25.5], [-8.41, 1.86, 26.33], [-0.41, 5.87, 6.52], [-0.17, 0.94, 7.46], [-1.22, 2.89, 7.43], [-3.94, 2.55, 7.64], [-5.08, 4.4, 7.84], [-4.2, 6.37, 8.48], [-1.67, 0.72, 8.69], [-2.43, 2.69, 9.13], [-1.32, 4.68, 9.33], [-3.84, 4.21, 9.67], [-2.79, 6.15, 9.88], [-3.46, 1.39, 10.41], [-0.88, 2.51, 10.6], [-0.22, 4.4, 11.25], [-1.24, 6.39, 11.4], [-3.92, 5.92, 11.67], [-4.96, 1.22, 11.78], [-4.32, 3.14, 12.44], [-1.74, 4.24, 12.6], [-2.37, 6.17, 13.24], [-1.33, 1.45, 13.38], [-3.84, 0.97, 13.64], [-2.8, 2.94, 13.78], [-3.43, 4.88, 14.41], [-0.85, 5.98, 14.58], [-0.21, 1.21, 15.21], [-1.25, 3.19, 15.35], [-3.92, 2.71, 15.61], [-4.96, 4.68, 15.75], [-4.32, 6.62, 16.39], [-1.74, 1.02, 16.55], [-2.37, 2.96, 17.19], [-1.33, 4.93, 17.33], [-3.84, 4.45, 17.59], [-2.8, 6.43, 17.73], [-3.43, 1.66, 18.36], [-0.85, 2.76, 18.53], [-0.21, 4.7, 19.16], [-1.25, 6.67, 19.3], [-3.92, 6.19, 19.56], [-4.96, 1.47, 19.7], [-4.32, 3.4, 20.34], [-1.74, 4.5, 20.5], [-2.38, 6.42, 21.16], [-1.32, 1.69, 21.31], [-3.83, 1.24, 21.53], [-2.8, 3.22, 21.68], [-3.48, 5.11, 22.29], [-0.92, 6.26, 22.63], [-0.22, 1.48, 23.14], [-1.24, 3.4, 23.28], [-3.88, 2.95, 23.56], [-4.99, 4.94, 23.75], [-4.15, 0.18, 24.13], [-1.49, 1.31, 24.73], [-2.51, 3.22, 25.12], [-1.36, 5.07, 25.28], [-3.84, 4.74, 25.46], [-2.82, 6.67, 25.54], [-3.4, 1.79, 26.26], [-10.75, 5.87, 6.52], [-10.51, 0.94, 7.46], [-11.56, 2.89, 7.43], [-14.28, 2.55, 7.64], [-15.42, 4.4, 7.84], [-14.54, 6.37, 8.48], [-12.01, 0.72, 8.69], [-12.77, 2.69, 9.13], [-11.66, 4.68, 9.33], [-14.18, 4.21, 9.67], [-13.13, 6.15, 9.88], [-13.8, 1.39, 10.41], [-11.22, 2.51, 10.6], [-10.56, 4.4, 11.25], [-11.58, 6.39, 11.4], [-14.26, 5.92, 11.67], [-15.3, 1.22, 11.78], [-14.66, 3.14, 12.44], [-12.08, 4.24, 12.6], [-12.71, 6.17, 13.24], [-11.67, 1.45, 13.38], [-14.18, 0.97, 13.64], [-13.14, 2.94, 13.78], [-13.77, 4.88, 14.41], [-11.19, 5.98, 14.58], [-10.56, 1.21, 15.21], [-11.59, 3.19, 15.35], [-14.26, 2.71, 15.61], [-15.3, 4.68, 15.75], [-14.66, 6.62, 16.39], [-12.08, 1.02, 16.55], [-12.71, 2.96, 17.19], [-11.67, 4.93, 17.33], [-14.18, 4.45, 17.59], [-13.14, 6.43, 17.73], [-13.77, 1.66, 18.36], [-11.19, 2.76, 18.53], [-10.56, 4.7, 19.16], [-11.59, 6.67, 19.3], [-14.26, 6.19, 19.56], [-15.3, 1.47, 19.7], [-14.66, 3.4, 20.34], [-12.08, 4.5, 20.5], [-12.73, 6.43, 21.16], [-11.68, 1.71, 21.29], [-14.19, 1.25, 21.57], [-13.16, 3.24, 21.67], [-13.82, 5.12, 22.34], [-11.26, 6.27, 22.58], [-10.54, 1.48, 23.08], [-11.55, 3.43, 23.23], [-14.21, 2.97, 23.62], [-15.37, 4.96, 23.85], [-14.53, 0.22, 24.31], [-11.88, 1.34, 24.66], [-12.73, 3.32, 24.99], [-11.66, 5.13, 25.18], [-14.09, 4.75, 25.54], [-13.02, 6.62, 25.55], [-13.35, 2.0, 26.52], [-8.32, 4.18, 39.56], [-6.38, 3.07, 38.3], [-4.44, 1.96, 36.14], [-8.32, 4.19, 34.9], [-6.38, 3.07, 32.77], [-4.44, 1.94, 31.54], [-8.33, 4.07, 29.22], [-6.33, 3.11, 27.95], [-12.19, 4.18, 39.56], [-10.26, 3.07, 38.3], [-8.32, 1.96, 36.14], [-12.2, 4.19, 34.9], [-10.26, 3.07, 32.77], [-8.31, 1.95, 31.52], [-12.17, 3.99, 29.25], [-10.25, 2.98, 27.86], [-10.25, 0.83, 39.56], [-8.32, 6.42, 38.3], [-6.38, 5.31, 36.14], [-10.26, 0.84, 34.9], [-8.32, 6.43, 32.77], [-6.36, 5.31, 31.55], [-10.26, 0.85, 29.24], [-8.27, 6.36, 28.21], [-0.56, 4.18, 39.56], [-14.13, 3.07, 38.3], [-12.2, 1.96, 36.14], [-0.56, 4.19, 34.9], [-14.14, 3.07, 32.77], [-12.21, 1.95, 31.52], [-0.71, 4.39, 29.57], [-14.13, 2.82, 28.0], [-14.13, 0.83, 39.56], [-12.19, 6.42, 38.3], [-10.26, 5.31, 36.14], [-14.14, 0.84, 34.9], [-12.2, 6.43, 32.77], [-10.26, 5.29, 31.54], [-14.16, 0.8, 29.48], [-12.31, 6.31, 28.26], [-4.44, 4.18, 39.56], [-2.5, 3.07, 38.3], [-0.56, 1.96, 36.14], [-4.44, 4.19, 34.9], [-2.5, 3.07, 32.77], [-0.56, 1.96, 31.54], [-4.44, 4.24, 29.27], [-2.38, 3.21, 28.2], [-2.5, 0.83, 39.56], [-0.56, 6.42, 38.3], [-14.14, 5.31, 36.14], [-2.5, 0.84, 34.9], [-0.56, 6.43, 32.77], [-14.13, 5.3, 31.55], [-2.48, 0.98, 29.45], [-0.64, 6.47, 28.22], [-6.38, 0.83, 39.56], [-4.44, 6.42, 38.3], [-2.5, 5.31, 36.14], [-6.38, 0.84, 34.9], [-4.44, 6.43, 32.77], [-2.38, 5.26, 31.46], [-6.29, 0.91, 29.22], [-4.27, 6.46, 28.12]], "relaxed_positions_A": [[-5.58, 5.87, 6.52], [-5.34, 0.94, 7.46], [-6.39, 2.89, 7.43], [-9.11, 2.55, 7.64], [-10.25, 4.4, 7.84], [-9.37, 6.37, 8.48], [-6.84, 0.72, 8.69], [-7.6, 2.69, 9.13], [-6.49, 4.68, 9.33], [-9.01, 4.21, 9.67], [-7.96, 6.15, 9.88], [-8.63, 1.39, 10.41], [-6.05, 2.51, 10.6], [-5.39, 4.4, 11.25], [-6.41, 6.39, 11.4], [-9.09, 5.92, 11.67], [-10.13, 1.22, 11.78], [-9.49, 3.14, 12.44], [-6.91, 4.24, 12.6], [-7.54, 6.17, 13.24], [-6.5, 1.45, 13.38], [-9.01, 0.97, 13.64], [-7.97, 2.94, 13.78], [-8.6, 4.88, 14.41], [-6.02, 5.98, 14.58], [-5.38, 1.21, 15.21], [-6.42, 3.19, 15.35], [-9.09, 2.71, 15.61], [-10.13, 4.68, 15.75], [-9.49, 6.62, 16.39], [-6.91, 1.02, 16.55], [-7.54, 2.96, 17.19], [-6.5, 4.93, 17.33], [-9.01, 4.45, 17.59], [-7.97, 6.43, 17.73], [-8.6, 1.66, 18.36], [-6.02, 2.76, 18.53], [-5.38, 4.7, 19.16], [-6.42, 6.67, 19.3], [-9.09, 6.19, 19.56], [-10.13, 1.47, 19.7], [-9.49, 3.4, 20.34], [-6.91, 4.5, 20.5], [-7.54, 6.43, 21.14], [-6.5, 1.71, 21.27], [-9.0, 1.24, 21.53], [-7.96, 3.22, 21.67], [-8.63, 5.13, 22.28], [-6.08, 6.27, 22.55], [-5.37, 1.49, 23.09], [-6.41, 3.43, 23.24], [-9.04, 2.96, 23.56], [-10.09, 4.96, 23.72], [-9.37, 0.22, 24.19], [-6.66, 1.32, 24.62], [-7.61, 3.27, 25.09], [-6.52, 5.15, 25.22], [-8.97, 4.76, 25.44], [-7.93, 6.69, 25.51], [-8.38, 1.87, 26.32], [-0.41, 5.87, 6.52], [-0.17, 0.94, 7.46], [-1.22, 2.89, 7.43], [-3.94, 2.55, 7.64], [-5.08, 4.4, 7.84], [-4.2, 6.37, 8.48], [-1.67, 0.72, 8.69], [-2.43, 2.69, 9.13], [-1.32, 4.68, 9.33], [-3.84, 4.21, 9.67], [-2.79, 6.15, 9.88], [-3.46, 1.39, 10.41], [-0.88, 2.51, 10.6], [-0.22, 4.4, 11.25], [-1.24, 6.39, 11.4], [-3.92, 5.92, 11.67], [-4.96, 1.22, 11.78], [-4.32, 3.14, 12.44], [-1.74, 4.24, 12.6], [-2.37, 6.17, 13.24], [-1.33, 1.45, 13.38], [-3.84, 0.97, 13.64], [-2.8, 2.94, 13.78], [-3.43, 4.88, 14.41], [-0.85, 5.98, 14.58], [-0.21, 1.21, 15.21], [-1.25, 3.19, 15.35], [-3.92, 2.71, 15.61], [-4.96, 4.68, 15.75], [-4.32, 6.62, 16.39], [-1.74, 1.02, 16.55], [-2.37, 2.96, 17.19], [-1.33, 4.93, 17.33], [-3.84, 4.45, 17.59], [-2.8, 6.43, 17.73], [-3.43, 1.66, 18.36], [-0.85, 2.76, 18.53], [-0.21, 4.7, 19.16], [-1.25, 6.67, 19.3], [-3.92, 6.19, 19.56], [-4.96, 1.47, 19.7], [-4.32, 3.4, 20.34], [-1.74, 4.5, 20.5], [-2.38, 6.42, 21.17], [-1.32, 1.7, 21.3], [-3.83, 1.24, 21.53], [-2.79, 3.22, 21.68], [-3.47, 5.11, 22.29], [-0.9, 6.26, 22.6], [-0.21, 1.48, 23.14], [-1.24, 3.41, 23.27], [-3.89, 2.96, 23.56], [-4.99, 4.95, 23.76], [-4.16, 0.19, 24.14], [-1.51, 1.3, 24.68], [-2.51, 3.22, 25.11], [-1.35, 5.07, 25.27], [-3.83, 4.75, 25.45], [-2.82, 6.67, 25.55], [-3.38, 1.78, 26.24], [-10.75, 5.87, 6.52], [-10.51, 0.94, 7.46], [-11.56, 2.89, 7.43], [-14.28, 2.55, 7.64], [-15.42, 4.4, 7.84], [-14.54, 6.37, 8.48], [-12.01, 0.72, 8.69], [-12.77, 2.69, 9.13], [-11.66, 4.68, 9.33], [-14.18, 4.21, 9.67], [-13.13, 6.15, 9.88], [-13.8, 1.39, 10.41], [-11.22, 2.51, 10.6], [-10.56, 4.4, 11.25], [-11.58, 6.39, 11.4], [-14.26, 5.92, 11.67], [-15.3, 1.22, 11.78], [-14.66, 3.14, 12.44], [-12.08, 4.24, 12.6], [-12.71, 6.17, 13.24], [-11.67, 1.45, 13.38], [-14.18, 0.97, 13.64], [-13.14, 2.94, 13.78], [-13.77, 4.88, 14.41], [-11.19, 5.98, 14.58], [-10.56, 1.21, 15.21], [-11.59, 3.19, 15.35], [-14.26, 2.71, 15.61], [-15.3, 4.68, 15.75], [-14.66, 6.62, 16.39], [-12.08, 1.02, 16.55], [-12.71, 2.96, 17.19], [-11.67, 4.93, 17.33], [-14.18, 4.45, 17.59], [-13.14, 6.43, 17.73], [-13.77, 1.66, 18.36], [-11.19, 2.76, 18.53], [-10.56, 4.7, 19.16], [-11.59, 6.67, 19.3], [-14.26, 6.19, 19.56], [-15.3, 1.47, 19.7], [-14.66, 3.4, 20.34], [-12.08, 4.5, 20.5], [-12.73, 6.43, 21.17], [-11.68, 1.72, 21.27], [-14.18, 1.25, 21.56], [-13.16, 3.24, 21.67], [-13.8, 5.13, 22.34], [-11.22, 6.27, 22.54], [-10.54, 1.49, 23.07], [-11.55, 3.44, 23.22], [-14.21, 2.97, 23.61], [-15.37, 4.96, 23.84], [-14.55, 0.23, 24.32], [-11.91, 1.33, 24.59], [-12.73, 3.33, 24.98], [-11.66, 5.15, 25.17], [-14.09, 4.75, 25.51], [-13.02, 6.63, 25.54], [-13.3, 1.99, 26.5], [-8.38, 4.2, 39.63], [-6.44, 3.09, 38.38], [-4.5, 1.98, 36.21], [-8.38, 4.21, 34.97], [-6.44, 3.09, 32.85], [-4.51, 1.94, 31.62], [-8.38, 4.09, 29.31], [-6.37, 3.15, 28.05], [-12.26, 4.2, 39.63], [-10.32, 3.09, 38.38], [-8.38, 1.98, 36.21], [-12.26, 4.21, 34.97], [-10.32, 3.09, 32.85], [-8.38, 1.96, 31.61], [-12.25, 3.96, 29.29], [-10.28, 3.0, 27.92], [-10.32, 0.85, 39.63], [-8.38, 6.44, 38.38], [-6.44, 5.33, 36.21], [-10.32, 0.86, 34.97], [-8.38, 6.44, 32.85], [-6.41, 5.33, 31.62], [-10.32, 0.85, 29.29], [-8.33, 6.37, 28.26], [-0.62, 4.2, 39.63], [-14.2, 3.09, 38.38], [-12.26, 1.98, 36.21], [-0.63, 4.21, 34.97], [-14.2, 3.09, 32.85], [-12.26, 1.97, 31.61], [-0.72, 4.38, 29.6], [-14.15, 2.81, 27.96], [-14.2, 0.85, 39.63], [-12.26, 6.44, 38.38], [-10.32, 5.33, 36.21], [-14.2, 0.86, 34.97], [-12.26, 6.44, 32.85], [-10.32, 5.32, 31.61], [-14.21, 0.79, 29.47], [-12.35, 6.29, 28.28], [-4.5, 4.2, 39.63], [-2.56, 3.09, 38.38], [-0.63, 1.98, 36.21], [-4.5, 4.21, 34.97], [-2.57, 3.09, 32.85], [-0.64, 1.97, 31.63], [-4.52, 4.3, 29.42], [-2.48, 3.26, 28.29], [-2.56, 0.85, 39.63], [-0.62, 6.44, 38.38], [-14.2, 5.33, 36.21], [-2.57, 0.86, 34.97], [-0.63, 6.44, 32.85], [-14.19, 5.33, 31.63], [-2.55, 1.03, 29.51], [-0.71, 6.47, 28.28], [-6.44, 0.85, 39.63], [-4.5, 6.44, 38.38], [-2.56, 5.33, 36.21], [-6.44, 0.86, 34.97], [-4.51, 6.44, 32.85], [-2.45, 5.27, 31.51], [-6.36, 0.94, 29.33], [-4.38, 6.49, 28.19]], "largest_force_eV_per_A": 0.056}, "notes_on_the_results": {"warnings": ["HfO₂'s bare levels, and so the dipole, are those of its partly filled plane, and may be far from a real surface's. So may the line-up, where the crystals hardly bond.", "As has few states at its Fermi level, which its faces, strain or doping can therefore move, and it's calculated without spin–orbit coupling."]}, "run_times": ["structure search with the learned potential PET-MAD and D3 (244 atoms): 477 s on 16 vCPUs (Intel Xeon).", "r²SCAN+rVV10 potentials and edges of a bulk crystal in our DFT code (12 atoms): 13 s on 16 vCPUs (AMD EPYC).", "HSE06 band edges of a bulk crystal in our DFT code (12 atoms): 9 s on 16 vCPUs (AMD EPYC).", "r²SCAN+rVV10 relaxation of a slab in our DFT code, 3 runs (64 to 244 atoms): 119 to 3,291 s each on 16 vCPUs (AMD EPYC).", "r²SCAN+rVV10 single point of a slab in our DFT code, 2 runs (180 to 244 atoms): 437 to 859 s each on 60 vCPUs (Intel Xeon).", "r²SCAN+rVV10 single point of a slab in our DFT code (64 atoms): 133 s on 16 vCPUs (AMD EPYC)."]}